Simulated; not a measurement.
{"subject": "Diffusion of Cl in place of Ru, with one Ru vacancy, along the Σ9 (221)[1-10] symmetric tilt boundary of RuAl (CsCl type)", "series": ["Vacancies, alone or with a guest, diffusing along the Σ9 (221)[1-10] symmetric tilt boundary of RuAl (CsCl type), in which the moving element changes", "Diffusion of Cl in place of Ru, with one Ru vacancy, along grain boundaries of RuAl (CsCl type), in which the boundary changes"], "method": "Plane-wave PAW r²SCAN, at a cutoff of 450 eV, with no spin–orbit coupling, zero-point energy, tunnelling or entropy. The periodic cell has 144 sites and one defect, 8.9 Å from its images. Its size is fixed, as are the atoms at its second boundary, 12.2 Å away. The perfect crystal's cell has 128 sites, and meshes that are about as dense. The perfect crystal's lowest form was also relaxed in r²SCAN in a cell of 432 sites. That changes its lowest energy by -0.16 eV in r²SCAN, and the segregation energies count from there. PBEsol and RPBE take r²SCAN's change. The perfect crystal's barriers are still the smaller cell's. A learned potential proposed the defect's forms and the hops between them, some of several atoms at once, within about 4.5 Å of the boundary. An optimiser of ours then relaxed on r²SCAN's forces the forms that might be lowest, and the forms and saddles of the lowest routes, aiming at 0.03 eV/Å, on 5 k-points and with a Gaussian smearing of 0.25 eV. Those runs had no spin. It passed by those of the host's hops that the potential, corrected by the case's DFT results, put about 0.3 eV or more under their route's top. For some lesser hop it found only a path that stays under the route's top, and no saddle. Hops in which atoms pass from site to site in a ring round the cell, or that take an antisite about half its width from the rest of the defect, were left out. Each relaxed hop was traced from end to end, in steps that move no atom by more than about 1 Å, so a short one may have no points but its ends and its top. No frequencies were calculated. Each energy is a single point on 30 k-points, with a search for lower electronic states, extrapolated from a smearing of 0.15 eV. There the program solves a few k-points and interpolates to the rest, and the search's trials take a coarser mesh. The other methods are such single points on r²SCAN's deciding structures, on 30 k-points, scaled to their own volume of RuAl: PBEsol (390 eV, lengths × 0.9975) and RPBE (390 eV, lengths × 1.0131). Lengths, charges and moments are r²SCAN's. A route is a chain of hops that carries Cl on without end, at least partly along the named direction, and its migration barrier is its highest point over that defect's lowest form. A guest and its vacancy or extra atom travel together, within about half the cell's width, so routes on which they part are left out. Of the host's atoms only Ru was sent from site to site, so forms and routes with antisites weren't sought, though any that turned up count. They could raise or lower the barrier. Each migration barrier counts from the lowest state in its own cell, so where the boundary binds the mover it can have a higher one than the crystal and still carry more.", "known_errors": "In random cases without a gap, a second search, twice as hard and on another potential, changed the easiest direction's value by 0.03 eV on average (2% of the mean value), and by over 0.1 eV in 4 of 32, and the other direction's by 0.02 eV on average (1% of the mean value), and by over 0.1 eV in 3 of 32. In tests, mostly of metals' grain boundaries, a new search in a cell of about twice the area changed the easiest direction's value by 0.15 eV on average (8% of the mean value), and by over 0.1 eV in 7 of 12, and the other direction's by 0.13 eV on average (6% of the mean value), and by over 0.1 eV in 3 of 11. One ordered boundary or interface at 0 K isn't a real one, which is more disordered and has many routes. ", "lab_check": "Too few measurements could be compared to pass or fail our migration barriers in conducting compounds. The mean error of r²SCAN was 1.56 eV for 3 loosely measured activation energies of guests in films of TiN (205% of their size, with all of ours too high). Such measurements disagree widely, and a film may have open gaps between its grains.", "clean_boundary": {"method": "r²SCAN", "crystal": "CsCl type", "sigma": 9, "disorientation_deg": 38.94, "energy_J_m2": 1.582, "excess_volume_A": 0.28, "work_of_separation_J_m2": 3.98, "roomiest_hole_radius_A": 2.03, "roomiest_hole_radius_in_the_bulk_A": 1.67, "repeat_in_coincidence_cells": 1, "found_by": "A search of 1,009 trials on interatomic potentials, ranked by the learned PET-MAD, varied the grains' slide, the boundary's number of atoms and its repeat, at the crystal's composition. r²SCAN relaxed the lowest candidates, and this is the lowest of those that ended soundly, or the simplest that ties with it. Another form lies within 3% of its energy."}, "in_the_perfect_crystal": [{"defect": "Cl in place of Ru, with one Ru vacancy", "searched": {"PET-MAD": {"starts": 20, "forms": 4, "paths": 20}, "r²SCAN": {"forms": 3, "paths": 2, "further_tops_looked_at": 4}}, "forms": [{"form": "A", "Cl": {"neighbours_A": {"Al": [2.37, 2.54, 2.73, 2.73, 2.88, 2.89, 3.05], "Ru": [2.57, 2.59]}, "next_atom_beyond_those_A": 3.19, "Voronoi_volume_A3": 15.6, "from_the_nearest_Ru_site_A": 0.54, "Bader_charge_e": -0.94, "moment_muB": 0.02}, "emptiest_Ru_site_before_it_was_emptied": {"neighbours_A": {"Al": [2.58, 2.58, 2.58, 2.58, 2.58, 2.58, 2.58, 2.58], "Ru": [2.98, 2.98, 2.98, 2.98, 2.98, 2.98]}, "next_atom_beyond_those_A": 4.22, "Voronoi_volume_A3": 13.3}, "nearest_atom_to_that_site_now_A": 2.58, "Cl_to_that_A": 2.86, "over_the_lowest_form_eV": {"r²SCAN": 0.0}}, {"form": "B", "Cl": {"neighbours_A": {"Al": [2.41, 2.47, 2.79, 2.79, 2.83, 2.83], "Ru": [2.56, 2.57, 2.98]}, "next_atom_beyond_those_A": 3.1, "Voronoi_volume_A3": 15.0, "from_the_nearest_Ru_site_A": 0.54, "Bader_charge_e": -0.9}, "emptiest_Ru_site_before_it_was_emptied": {"neighbours_A": {"Al": [2.58, 2.58, 2.58, 2.58, 2.58, 2.58, 2.58, 2.58], "Ru": [2.98, 2.98, 2.98, 2.98, 2.98, 2.98]}, "next_atom_beyond_those_A": 4.22, "Voronoi_volume_A3": 13.3}, "nearest_atom_to_that_site_now_A": 2.5, "Cl_to_that_A": 4.76, "over_the_lowest_form_eV": {"r²SCAN": 0.45}}], "main_hops": [{"hop": 1, "between_forms": ["A", "A"], "atoms_that_move_A": [["Cl", 2.64]], "Cl_at_the_top": {"neighbours_A": {"Al": [2.37, 2.38, 2.38, 2.38]}, "next_atom_beyond_those_A": 3.34, "Voronoi_volume_A3": 18.3, "Bader_charge_e": -1.06}, "top_over_its_two_ends_eV": {"r²SCAN": [0.54, 0.54]}, "top_over_the_lowest_form_eV": {"r²SCAN": 0.54}}, {"hop": 2, "between_forms": ["B", "A"], "atoms_that_move_A": [["Ru", 2.97], ["Cl", 0.98]], "Cl_at_the_top": {"neighbours_A": {"Al": [2.38, 2.51, 2.73, 2.79, 2.84, 2.84], "Ru": [2.51, 2.62, 2.85]}, "next_atom_beyond_those_A": 3.1, "Voronoi_volume_A3": 15.1, "Bader_charge_e": -0.91}, "top_over_its_two_ends_eV": {"r²SCAN": [1.84, 2.29]}, "top_over_the_lowest_form_eV": {"r²SCAN": 2.29}}], "lowest_route_in_any_direction": {"hops_in_a_repeat": 6, "repeat_A": 2.98, "highest_hop": 2, "migration_barrier_eV": {"r²SCAN": 2.29, "PBEsol": 2.36, "RPBE": 2.15}}}], "at_the_boundary": [{"defect": "Cl in place of Ru, with one Ru vacancy", "searched": {"PET-MAD": {"starts": 85, "forms": 111, "paths": 574}, "r²SCAN": {"forms": 13, "paths": 10, "further_tops_looked_at": 12}}, "forms": [{"form": "A", "Cl": {"height_A": 0.25, "neighbours_A": {"Al": [2.38, 2.49, 2.76, 2.95], "Ru": [2.53]}, "next_atom_beyond_those_A": 3.17, "Voronoi_volume_A3": 18.9, "from_the_nearest_Ru_site_A": 1.06, "Bader_charge_e": -0.99}, "emptiest_Ru_site_before_it_was_emptied": {"height_A": 1.27, "neighbours_A": {"Al": [2.5, 2.5, 2.57, 2.68, 2.68, 2.77, 2.77], "Ru": [2.53, 2.75, 2.75, 2.95, 3.11]}, "next_atom_beyond_those_A": 3.95, "Voronoi_volume_A3": 13.8}, "nearest_atom_to_that_site_now_A": 1.55, "Cl_to_that_A": 1.55, "over_the_lowest_form_eV": {"r²SCAN": 0.0}}, {"form": "B", "Cl": {"height_A": 0.89, "neighbours_A": {"Al": [2.3, 2.56, 2.78], "Ru": [2.39, 2.43, 2.5]}, "next_atom_beyond_those_A": 3.01, "Voronoi_volume_A3": 16.3, "from_the_nearest_Ru_site_A": 1.22, "Bader_charge_e": -0.89, "moment_muB": 0.0}, "emptiest_Ru_site_before_it_was_emptied": {"height_A": 1.27, "neighbours_A": {"Al": [2.5, 2.5, 2.57, 2.68, 2.68, 2.77, 2.77], "Ru": [2.53, 2.75, 2.75, 2.95, 3.11]}, "next_atom_beyond_those_A": 3.95, "Voronoi_volume_A3": 13.8}, "nearest_atom_to_that_site_now_A": 2.26, "Cl_to_that_A": 3.29, "over_the_lowest_form_eV": {"r²SCAN": 1.23}}, {"form": "C", "Cl": {"height_A": 0.9, "neighbours_A": {"Al": [2.32, 2.51], "Ru": [2.37, 2.46, 2.47]}, "next_atom_beyond_those_A": 2.84, "Voronoi_volume_A3": 16.0, "from_the_nearest_Ru_site_A": 1.15, "Bader_charge_e": -0.89, "moment_muB": 0.0}, "emptiest_Ru_site_before_it_was_emptied": {"height_A": 1.27, "neighbours_A": {"Al": [2.5, 2.5, 2.57, 2.68, 2.68, 2.77, 2.77], "Ru": [2.53, 2.75, 2.75, 2.95, 3.11]}, "next_atom_beyond_those_A": 3.95, "Voronoi_volume_A3": 13.8}, "nearest_atom_to_that_site_now_A": 2.23, "Cl_to_that_A": 5.17, "over_the_lowest_form_eV": {"r²SCAN": 1.42}}, {"form": "D", "Cl": {"height_A": 2.58, "neighbours_A": {"Al": [2.37, 2.44, 2.56, 2.64, 2.8, 2.97], "Ru": [2.48, 2.64]}, "next_atom_beyond_those_A": 3.13, "Voronoi_volume_A3": 15.3, "from_the_nearest_Ru_site_A": 0.51, "Bader_charge_e": -1.01}, "emptiest_Ru_site_before_it_was_emptied": {"height_A": 4.17, "neighbours_A": {"Al": [2.52, 2.55, 2.56, 2.56, 2.58, 2.6, 2.6, 2.61], "Ru": [2.95, 2.95, 2.97, 2.98, 2.98, 3.07]}, "next_atom_beyond_those_A": 4.12, "Voronoi_volume_A3": 13.2}, "nearest_atom_to_that_site_now_A": 2.55, "Cl_to_that_A": 2.92, "over_the_lowest_form_eV": {"r²SCAN": 2.31}}, {"form": "E", "Cl": {"height_A": 1.4, "neighbours_A": {"Ru": [2.36, 2.5, 2.5], "Al": [2.46, 2.46, 2.64, 2.67]}, "next_atom_beyond_those_A": 3.13, "Voronoi_volume_A3": 14.9, "from_the_nearest_Ru_site_A": 1.34, "Bader_charge_e": -0.9}, "emptiest_Ru_site_before_it_was_emptied": {"height_A": 2.94, "neighbours_A": {"Al": [2.52, 2.61, 2.61, 2.66, 2.66, 2.69, 2.7, 3.02], "Ru": [2.75, 2.75, 2.89, 3.07, 3.09, 3.09]}, "next_atom_beyond_those_A": 4.18, "Voronoi_volume_A3": 14.0}, "nearest_atom_to_that_site_now_A": 2.32, "Cl_to_that_A": 4.8, "over_the_lowest_form_eV": {"r²SCAN": 2.38}}, {"form": "F", "Cl": {"height_A": 0.68, "neighbours_A": {"Al": [2.44, 2.49, 2.63, 2.89], "Ru": [2.6, 2.74, 2.81]}, "next_atom_beyond_those_A": 3.33, "Voronoi_volume_A3": 17.6, "from_the_nearest_Ru_site_A": 0.89, "Bader_charge_e": -0.92}, "emptiest_Ru_site_before_it_was_emptied": {"height_A": 1.27, "neighbours_A": {"Al": [2.5, 2.5, 2.57, 2.68, 2.68, 2.77, 2.77], "Ru": [2.53, 2.75, 2.75, 2.95, 3.11]}, "next_atom_beyond_those_A": 3.95, "Voronoi_volume_A3": 13.8}, "nearest_atom_to_that_site_now_A": 2.1, "Cl_to_that_A": 4.84, "host_atoms_well_off_their_sites": 2, "over_the_lowest_form_eV": {"r²SCAN": 2.55}}], "main_hops": [{"hop": 1, "between_forms": ["C", "B"], "atoms_that_move_A": [["Cl", 1.91]], "Cl_at_the_top": {"height_A": 1.14, "neighbours_A": {"Ru": [2.33, 2.53, 2.71, 2.93], "Al": [2.39, 2.83, 2.91, 2.94]}, "next_atom_beyond_those_A": 3.01, "Voronoi_volume_A3": 16.1, "Bader_charge_e": -0.79}, "top_over_its_two_ends_eV": {"r²SCAN": [0.15, 0.35]}, "top_over_the_lowest_form_eV": {"r²SCAN": 1.58}}, {"hop": 2, "between_forms": ["F", "C"], "atoms_that_move_A": [["Ru", 2.53]], "Ru_at_the_top": {"height_A": 0.02, "neighbours_A": {"Al": [2.28, 2.32, 2.42, 2.46], "Cl": [2.37]}, "next_atom_beyond_those_A": 3.07, "Voronoi_volume_A3": 15.5, "Bader_charge_e": -1.75}, "top_over_its_two_ends_eV": {"r²SCAN": [0.2, 1.33]}, "top_over_the_lowest_form_eV": {"r²SCAN": 2.75}}, {"hop": 3, "between_forms": ["E", "D"], "atoms_that_move_A": [["Ru", 3.04], ["Cl", 1.43]], "Cl_at_the_top": {"height_A": 1.43, "neighbours_A": {"Ru": [2.34, 2.52, 2.53], "Al": [2.44, 2.51, 2.63, 2.78]}, "next_atom_beyond_those_A": 3.16, "Voronoi_volume_A3": 15.3, "Bader_charge_e": -0.88}, "top_over_its_two_ends_eV": {"r²SCAN": [1.89, 1.95]}, "top_over_the_lowest_form_eV": {"r²SCAN": 4.26}}], "lowest_route_along_[1-10]": {"hops_in_a_repeat": 7, "repeat_A": {"[1-10]": 4.22, "[11-4]": 0.0}, "highest_hop": 2, "migration_barrier_eV": {"r²SCAN": 2.75, "PBEsol": 2.87, "RPBE": 2.71}}, "lowest_route_along_[11-4]": {"hops_in_a_repeat": 12, "repeat_A": {"[1-10]": 2.11, "[11-4]": 6.33}, "highest_hop": 3, "migration_barrier_eV": {"r²SCAN": 4.26, "PBEsol": 4.26, "RPBE": 4.06}}}], "result": {"in the perfect crystal": {"migration_barrier_eV": {"r²SCAN": 2.29, "PBEsol": 2.36, "RPBE": 2.15}}, "along [1-10]": {"migration_barrier_eV": {"r²SCAN": 2.75, "PBEsol": 2.87, "RPBE": 2.71}}, "along [11-4]": {"migration_barrier_eV": {"r²SCAN": 4.26, "PBEsol": 4.26, "RPBE": 4.06}}, "segregation_energy_eV_negative_if_bound": {"r²SCAN": -2.97, "PBEsol": -2.81, "RPBE": -2.71}, "easiest_top_over_the_lowest_state_in_the_perfect_crystal_eV": {"r²SCAN": -0.22, "PBEsol": 0.06, "RPBE": 0.0}, "easiest_direction_less_the_perfect_crystal_eV": {"r²SCAN": 0.46, "PBEsol": 0.51, "RPBE": 0.56}, "agreement": "The methods agree on the sign. In r²SCAN, PBEsol and RPBE the migration barrier is higher along the boundary. They span 0.10 eV, or 18% of the largest.", "with_the_segregation_energy_counted": {"about": "That difference plus the segregation energy is the change in the activation energy of the flux that this defect carries, while it's dilute and in equilibrium with the perfect crystal. A strongly bound one soon fills its sites, and then gains less. Another defect may carry more.", "easiest_direction_less_the_perfect_crystal_eV": {"r²SCAN": -2.51, "PBEsol": -2.3, "RPBE": -2.15}, "agreement": "The methods agree on the sign. In r²SCAN, PBEsol and RPBE that flux has a lower activation energy along the boundary. They span 0.36 eV, or 14% of the largest."}, "log10_rates": {"about": "The common logarithm of (kT/h) exp(−E/kT), per second, with that migration barrier as E. The prefactor is assumed, and entropies and correlation are left out, so it may be off by a few powers of ten. It's for a defect that is already there.", "at_100_C": {"easiest direction": {"r²SCAN": -24.3, "PBEsol": -25.9, "RPBE": -23.7, "spread": 2.2}, "perfect crystal": {"r²SCAN": -18.0, "PBEsol": -19.0, "RPBE": -16.1, "spread": 2.9}}, "at_400_C": {"easiest direction": {"r²SCAN": -7.4, "PBEsol": -8.3, "RPBE": -7.1, "spread": 1.2}, "perfect crystal": {"r²SCAN": -4.0, "PBEsol": -4.5, "RPBE": -2.9, "spread": 1.6}}}}, "structures": {"of": "Cl in place of Ru, with one Ru vacancy, at the boundary, relaxed in r²SCAN", "cell_A": [[6.328, 6.328, 0.0], [-6.328, 6.328, 0.0], [0.0, 0.0, 24.4298]], "boundary_at_z_A": 12.21, "symbols": "Al Al Al Al Al Al Al Al Al Al Al Al Ru Ru Ru Ru Ru Ru Ru Ru Ru Al Al Al Al Al Al Al Al Al Al Al Al Al Al Al Al Al Al Al Al Al Al Al Al Al Al Al Al Al Al Al Al Al Al Al Al Al Al Al Al Al Al Al Al Al Al Al Al Al Al Al Al Al Al Al Al Al Al Al Al Ru Ru Ru Ru Ru Ru Ru Ru Ru Ru Ru Ru Ru Ru Ru Ru Ru Ru Ru Ru Ru Ru Ru Ru Ru Ru Ru Ru Ru Ru Ru Ru Ru Ru Ru Ru Ru Ru Ru Ru Ru Ru Ru Ru Ru Ru Ru Ru Ru Ru Ru Ru Ru Ru Ru Ru Ru Ru Ru Ru Ru Cl", "lowest_form_A": [[2.11, 9.14, 0.0], [2.11, 12.05, 0.0], [-0.0, 12.6, 1.67], [-0.0, 12.6, 22.76], [4.22, 2.82, 0.0], [4.22, 5.72, 0.0], [2.11, 6.27, 1.67], [2.11, 6.27, 22.76], [6.33, 9.14, 0.0], [6.33, 12.05, 0.0], [4.22, 12.6, 1.67], [4.22, 12.6, 22.76], [-0.0, 10.54, 0.0], [-0.0, 7.88, 1.26], [-0.0, 7.88, 23.16], [2.11, 4.21, 0.0], [2.11, 1.55, 1.26], [2.11, 1.55, 23.16], [4.22, 10.54, 0.0], [4.22, 7.88, 1.26], [4.22, 7.88, 23.16], [0.0, 9.95, 2.64], [0.0, 7.01, 3.67], [2.11, 10.54, 4.65], [2.11, 7.78, 5.56], [0.0, 11.22, 6.63], [-0.0, 8.44, 7.53], [2.12, 11.92, 8.64], [2.11, 9.13, 9.56], [2.12, 6.36, 10.56], [-0.12, 9.67, 12.7], [-0.03, 6.9, 12.2], [2.11, 6.38, 13.86], [2.1, 9.14, 14.83], [2.11, 11.9, 15.76], [-0.01, 8.44, 16.88], [-0.0, 11.21, 17.81], [2.11, 7.77, 18.87], [2.11, 10.52, 19.78], [-0.0, 7.01, 20.76], [-0.0, 9.95, 21.79], [2.11, 3.62, 2.65], [2.11, 0.68, 3.7], [4.22, 4.2, 4.64], [4.22, 1.46, 5.54], [2.11, 4.9, 6.66], [2.11, 2.16, 7.57], [4.2, 5.69, 8.54], [4.2, 2.7, 9.55], [4.28, 0.08, 10.44], [2.1, 3.53, 12.12], [2.12, 0.53, 12.22], [4.26, 0.04, 13.97], [4.22, 2.69, 14.88], [4.2, 5.65, 15.91], [2.11, 2.15, 16.85], [2.11, 4.89, 17.76], [4.22, 1.44, 18.89], [4.22, 4.19, 19.79], [2.11, 0.68, 20.73], [2.11, 3.62, 21.78], [4.22, 9.95, 2.64], [4.22, 7.01, 3.68], [6.33, 10.52, 4.64], [6.33, 7.78, 5.54], [4.22, 11.21, 6.63], [4.23, 8.44, 7.53], [6.35, 12.01, 8.54], [6.36, 9.04, 9.56], [6.27, 6.41, 10.44], [4.35, 9.63, 12.59], [4.25, 6.88, 12.2], [6.28, 6.36, 13.98], [6.33, 9.02, 14.88], [6.34, 11.97, 15.92], [4.22, 8.44, 16.88], [4.22, 11.2, 17.8], [6.33, 7.77, 18.89], [6.33, 10.52, 19.79], [4.22, 7.01, 20.76], [4.22, 9.95, 21.78], [2.11, 11.24, 2.19], [2.11, 8.45, 2.94], [0.0, 11.97, 4.15], [0.0, 9.15, 5.07], [0.01, 6.33, 6.09], [2.11, 9.85, 7.12], [2.11, 7.05, 8.07], [-0.06, 10.51, 9.16], [0.04, 7.82, 10.02], [2.12, 8.32, 12.21], [0.02, 7.75, 14.41], [-0.03, 10.52, 15.28], [2.11, 7.04, 16.36], [2.11, 9.84, 17.3], [0.0, 6.32, 18.34], [-0.0, 9.14, 19.35], [0.0, 11.96, 20.28], [2.11, 8.44, 21.49], [2.11, 11.23, 22.24], [4.22, 4.91, 2.18], [4.22, 2.12, 2.94], [2.11, 5.64, 4.16], [2.11, 2.83, 5.1], [2.11, 0.01, 6.14], [4.22, 3.53, 7.11], [4.2, 0.69, 8.02], [2.11, 4.24, 9.26], [2.12, 1.42, 10.04], [4.3, 4.75, 10.95], [4.15, 2.02, 12.22], [4.21, 4.77, 13.49], [2.11, 1.4, 14.4], [2.1, 4.22, 15.14], [4.19, 0.67, 16.41], [4.21, 3.51, 17.33], [2.11, -0.0, 18.28], [2.11, 2.82, 19.33], [2.11, 5.63, 20.27], [4.21, 2.12, 21.49], [4.22, 4.9, 22.25], [6.33, 11.23, 2.18], [6.33, 8.45, 2.94], [4.22, 11.97, 4.16], [4.22, 9.15, 5.07], [4.22, 6.33, 6.1], [6.33, 9.86, 7.11], [6.35, 7.02, 8.03], [4.28, 10.51, 9.17], [4.19, 7.84, 10.03], [6.24, 11.08, 10.96], [6.41, 8.32, 12.22], [6.31, 11.1, 13.49], [4.2, 7.75, 14.41], [4.24, 10.51, 15.25], [6.35, 7.0, 16.41], [6.33, 9.84, 17.32], [4.21, 6.32, 18.34], [4.22, 9.14, 19.35], [4.22, 11.96, 20.27], [6.33, 8.44, 21.49], [6.33, 11.23, 22.24], [1.95, 10.83, 11.96]], "top_of_the_easiest_route_A": [[2.11, 9.14, 0.0], [2.11, 12.05, 0.0], [0.0, 12.6, 1.67], [0.0, 12.6, 22.76], [4.22, 2.82, 0.0], [4.22, 5.72, 0.0], [2.11, 6.27, 1.67], [2.11, 6.27, 22.76], [6.33, 9.14, 0.0], [6.33, 12.05, 0.0], [4.22, 12.6, 1.67], [4.22, 12.6, 22.76], [0.0, 10.54, 0.0], [0.0, 7.88, 1.26], [0.0, 7.88, 23.16], [2.11, 4.21, 0.0], [2.11, 1.55, 1.26], [2.11, 1.55, 23.16], [4.22, 10.54, 0.0], [4.22, 7.88, 1.26], [4.22, 7.88, 23.16], [0.01, 9.94, 2.65], [0.01, 6.99, 3.67], [2.12, 10.5, 4.65], [2.12, 7.75, 5.57], [0.02, 11.16, 6.64], [0.02, 8.42, 7.57], [2.11, 11.88, 8.62], [2.12, 9.13, 9.63], [2.16, 6.28, 10.58], [-0.24, 9.37, 12.14], [0.01, 6.79, 12.22], [2.06, 6.38, 13.93], [2.07, 9.08, 14.96], [2.1, 12.04, 15.88], [-0.01, 8.48, 16.88], [-0.01, 11.24, 17.79], [2.1, 7.8, 18.88], [2.1, 10.54, 19.8], [-0.01, 7.03, 20.75], [-0.0, 9.96, 21.79], [2.11, 3.62, 2.65], [2.12, 0.66, 3.69], [4.23, 4.17, 4.64], [4.23, 1.42, 5.55], [2.12, 4.87, 6.65], [2.12, 2.11, 7.56], [4.21, 5.54, 8.6], [4.23, 2.68, 9.57], [4.27, -0.03, 10.46], [2.15, 3.47, 11.9], [2.08, 0.69, 12.26], [4.31, 0.13, 14.02], [4.27, 2.91, 14.74], [4.2, 5.62, 15.79], [2.08, 2.16, 16.93], [2.1, 4.91, 17.8], [4.21, 1.48, 18.89], [4.21, 4.22, 19.78], [2.1, 0.7, 20.75], [2.1, 3.64, 21.79], [4.22, 9.94, 2.64], [4.22, 6.99, 3.68], [6.34, 10.5, 4.63], [6.34, 7.76, 5.53], [4.23, 11.2, 6.59], [4.23, 8.41, 7.54], [6.35, 11.95, 8.51], [6.33, 8.99, 9.5], [6.27, 6.39, 10.4], [4.38, 9.66, 11.48], [4.28, 6.82, 12.26], [6.33, 6.44, 14.03], [6.24, 9.05, 14.89], [6.3, 12.03, 15.89], [4.19, 8.49, 16.89], [4.2, 11.27, 17.78], [6.32, 7.81, 18.89], [6.32, 10.55, 19.79], [4.21, 7.03, 20.73], [4.21, 9.96, 21.78], [2.11, 11.22, 2.18], [2.12, 8.44, 2.94], [0.01, 11.94, 4.16], [0.01, 9.12, 5.08], [0.02, 6.31, 6.09], [2.13, 9.81, 7.13], [2.13, 7.0, 8.08], [0.0, 10.48, 9.21], [0.04, 7.69, 10.04], [2.11, 8.38, 12.21], [0.86, 11.37, 12.19], [0.01, 7.84, 14.37], [0.03, 10.58, 15.24], [2.1, 7.02, 16.39], [2.09, 9.89, 17.33], [-0.02, 6.36, 18.33], [-0.01, 9.17, 19.35], [-0.01, 11.98, 20.27], [2.11, 8.46, 21.5], [2.11, 11.24, 22.24], [4.22, 4.89, 2.18], [4.22, 2.11, 2.94], [2.12, 5.62, 4.16], [2.12, 2.8, 5.08], [2.11, -0.03, 6.13], [4.24, 3.48, 7.11], [4.21, 0.66, 8.04], [2.12, 4.16, 9.2], [2.11, 1.37, 10.02], [4.35, 4.7, 11.08], [4.11, 1.86, 12.2], [2.14, 1.62, 14.43], [2.05, 4.21, 15.26], [4.19, 0.78, 16.38], [4.21, 3.55, 17.29], [2.1, 0.03, 18.34], [2.1, 2.85, 19.36], [2.1, 5.66, 20.27], [4.22, 2.13, 21.5], [4.22, 4.92, 22.24], [6.33, 11.22, 2.18], [6.34, 8.43, 2.94], [4.22, 11.95, 4.14], [4.22, 9.12, 5.07], [4.23, 6.29, 6.12], [6.34, 9.81, 7.08], [6.34, 6.97, 8.0], [4.24, 10.5, 9.1], [4.19, 7.69, 10.02], [6.38, 11.06, 10.92], [6.34, 8.35, 12.21], [6.41, 11.05, 13.48], [4.16, 7.76, 14.41], [4.2, 10.58, 15.24], [6.31, 7.05, 16.41], [6.29, 9.9, 17.32], [4.21, 6.35, 18.3], [4.21, 9.17, 19.34], [4.21, 11.99, 20.27], [6.32, 8.46, 21.5], [6.32, 11.24, 22.24], [2.94, 10.6, 13.02]]}, "run_times": ["search for forms and paths on the learned potential PET-MAD (143 atoms): 6,715 s on 16 vCPUs (AMD EPYC).", "r²SCAN relaxations of forms, paths and saddles in the DFT code, 7 runs (143 atoms): 12 to 190 s each on one H100.", "force constants on the learned potential PET-MAD, from which DFT's optimiser starts, 6 runs (143 atoms): 37 to 268 s each on 8 vCPUs (AMD EPYC, Intel Xeon).", "search for forms and paths on the learned potential PET-MAD, 11 runs (127 to 143 atoms): 4 to 419 s each on 8 vCPUs (AMD EPYC, Intel Xeon).", "r²SCAN single point, with a search for lower electronic states, in the DFT code, 14 runs (127 to 432 atoms): 32 to 194 s each on one H100.", "PBEsol stresses of the perfect crystal, for its lattice, in the DFT code (2 atoms): 5 s on 16 vCPUs (AMD EPYC).", "PBEsol single point, with a search for lower electronic states, in the DFT code, 6 runs (127 to 144 atoms): 19 to 26 s each on one H100.", "RPBE stresses of the perfect crystal, for its lattice, in the DFT code (2 atoms): 5 s on 16 vCPUs (AMD EPYC).", "RPBE single point, with a search for lower electronic states, in the DFT code, 4 runs (143 to 144 atoms): 21 to 25 s each on one H100.", "r²SCAN single point, with a search for lower electronic states, in the DFT code, 2 runs (128 to 144 atoms): 28 to 34 s each on one H200.", "r²SCAN relaxations of forms, paths and saddles in the DFT code, 6 runs (127 atoms): 331 to 1,217 s each on 8 vCPUs (AMD EPYC, Intel Xeon).", "r²SCAN single point, with a search for lower electronic states, in the DFT code, 2 runs (127 atoms): 343 to 579 s each on 16 vCPUs (Intel Xeon).", "PBEsol single point, with a search for lower electronic states, in the DFT code (127 atoms): 131 s on 16 vCPUs (AMD EPYC).", "RPBE single point, with a search for lower electronic states, in the DFT code, 2 runs (127 atoms): 155 to 163 s each on 16 vCPUs (AMD EPYC, Intel Xeon).", "RPBE single point, with a search for lower electronic states, in the DFT code (128 atoms): 21 s on one H200.", "r²SCAN relaxation (127 atoms): 116 s on 8 vCPUs (Intel Xeon).", "r²SCAN relaxation (431 atoms): 17 s on one H100."]}